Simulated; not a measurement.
{"reaction": "HfI4 + SiCl(OSiH3)3 → HfClI3 + SiI(OSiH3)3", "site": "SiCl(OSiH3)3 stands for a chloride. The surface is silica.", "what": "Exchange. It breaks Hf–I and Si–Cl, and makes Hf–Cl and Si–I.", "about": "In area-selective deposition, unwanted growth often starts at a few sites or flaws of the surface that should stay bare. This is one first reaction at such a site, of a precursor, a fragment of one, an inhibitor, a co-reactant or a by-product. The second reactant is a small molecule that stands for one site of a surface, and its other groups only cap the bonds that would go on into the solid. It's free in the gas, so it lacks the solid's stiffness, crowding and neighbouring sites, and a cap that bends round and binds can set a value or a trend. Each molecule is taken as a monomer, though some dimerise, as many of Al's do. The entropies and rates are those of two free molecules, so they don't give a chance of sticking to a surface. The reaction was listed by rule, so the same pair may react faster in another way, and its molecules may never have been made. A complex may be held by a cap, and needn't be the lowest. Formulas show which atoms were joined at the start, and no multiple bonds.", "method": {"program": "PySCF 2.15.1, in Gaussian basis sets with density fitting. Elements beyond Kr have scalar-relativistic core potentials, and lighter ones no relativity.", "search": "The learned potential OrbMol-v2 searched each molecule's shapes, conformers and spins. It sought the path from random guesses with the bonds half made, and by drawing the free molecules together, and followed each saddle down on both sides. Isomers of one complex are taken to interconvert freely.", "structures": "The lowest few forms of each molecule and the lowest path's saddles were relaxed in ωB97X-D3(BJ), in def2-TZVP with def2-SVP on C and H. So were that path's intermediates, and the reactants' complex and the deepest one where the potential binds them by over 34 kJ/mol, in one whole spin. That functional also gave the harmonic vibrations (by finite differences), the dipoles, the Mayer bond orders and the Hirshfeld charges, whose free atoms are spherical, spin-restricted Hartree–Fock ones.", "energies": "Single points on those structures in def2-TZVPD, with no counterpoise correction. ωB97M-V is the main method, and each molecule has the spin that is lowest in it. Open shells are unrestricted, and so is a singlet saddle, pair's complex or molecule with a partly filled d shell, where ωB97X-D3(BJ) finds that lower. Those states were tested for stability only in that functional, from which the others start. The d⁰ molecules of Cr, Ru and Os were tested too, unless a doubt says otherwise, but are taken as open shells only where all four functionals prefer that by 8 kJ/mol or more, since exact exchange favours it. Other singlet molecules are restricted and untested. r²SCAN has no exact exchange, and usually puts barriers too low. Spin–orbit coupling is left out, but for the levels of free O, OH and halogen atoms, which are from separate first-order PBE0 runs in our DFT code.", "CCSD(T)": "On restricted Hartree–Fock orbitals with a frozen core, in def2-TZVPP, plus MP2's change on going to def2-QZVPP. It isn't extrapolated to a complete basis. Transition metals' outer s and p shells, and the d shells of Ga to Br and In to I, are correlated in these valence bases with no counterpoise correction, which overbinds their saddles and complexes (by up to 26 kJ/mol, or 39%, in a few tests in MP2).", "thermal_terms": "Ideal gases at 1 bar, of rigid rotors with unscaled harmonic vibrations, each in one conformer. The entropy of modes under about 100 cm⁻¹ is damped by Grimme's formula. All the methods share these terms.", "rates": "Transition-state theory from the free reactants over each saddle, with Eckart's tunnelling. That is in series with their meeting, as hard spheres 5 Å across, and with the products' parting, by detailed balance with such a meeting (or for a single product, with its falling apart at kT/h). They're forward rates, in the limit of high pressure, with any complex in a steady state. An error of 10 kJ/mol changes one eightfold at 300 °C. The shared entropies' error can be tenfold too, and isn't in the spread."}, "known_errors": ["Against measurements on small molecules, ωB97M-V missed three of our five marks. Its reaction enthalpies are off by 7 kJ/mol on average (8%) in 27 cases with no transition metal, which passed, and by 20 (24%) in 14 with one, which missed. Its 16 rates of abstraction are off threefold on average, which passed. Its 12 other rates are off twentyfold, and their changes between like cases by 106%, which missed. The worst are its only two of transition metals: Ti(NMe2)4 with NH3 is ten million times too slow, for no known reason, and Fe(CO)4 with H2, which changes spin, 20,000 times too fast. Its 20 activation energies are off by 7 kJ/mol (42%), which missed. In that order CCSD(T), which lacks that Ti case, is off by 6%, 16%, elevenfold, eightfold and 21%. Four more cases have no calculated rate. Nearly all the rates are of silanes and germanes, and none is of Mo, W, Ru, Rh or Ir, nor of an exchange between centres, a silylation, an addition to an oxo or a transfer of O.", "In 47 random cases with a rate, most of them small, a separate search from other random starts gave one over ten times higher in 1 (2%), by 300,000 times, and over ten times lower in 2.", "DFT refines only the potential's lowest saddle for a stage, unless that fails. ", "No site's model was checked against a measurement on a surface. So a small difference between two sites may be chance."], "molecules": {"HfI4": {"spin": "singlet", "reacting_bonds": ["Hf–I 2.64 Å, order 1.26"], "charges_e": ["Hf +0.39"], "dipole_D": 0.0, "symmetry_number": 12}, "SiCl(OSiH3)3": {"spin": "singlet", "reacting_bonds": ["Si–Cl 2.06 Å, order 1.12"], "charges_e": ["Si +0.57"], "dipole_D": 0.12, "symmetry_number": 3}, "HfClI3": {"spin": "singlet", "reacting_bonds": ["Hf–Cl 2.31 Å, order 1.20"], "charges_e": ["Hf +0.45"], "dipole_D": 0.43, "symmetry_number": 3}, "SiI(OSiH3)3": {"spin": "singlet", "reacting_bonds": ["Si–I 2.43 Å, order 1.07"], "charges_e": ["Si +0.53"], "dipole_D": 0.03, "symmetry_number": 3}}, "reaction_enthalpy_at_298_K_kJ_mol": {"ωB97M-V": 4.6, "PW6B95-D3(BJ)": 6.4, "PBE0-D3(BJ)": 5.1, "r²SCAN-D4": 5.9, "CCSD(T)": 9.6, "range": "5.0 kJ/mol, of values near zero", "signs": "agree"}, "of_which_zero_point_kJ_mol": -0.1, "reaction_entropy_at_298_K_J_mol_K": 11.0, "ωB97M-V_reaction_free_energy_at_1_bar_kJ_mol": {"100 °C": 0.1, "200 °C": -1.7, "300 °C": -3.5, "400 °C": -5.5}, "paths": [{"whole_spin": "singlet", "tries": 224, "path": "The lowest found. A lower one may exist.", "stages": [{"saddle_between": "the reactants' complex and the products' complex, by descents in DFT", "imaginary_mode_cm-1": "73i", "enthalpy_over_the_free_reactants_at_298_K_kJ_mol": {"ωB97M-V": 52.1, "PW6B95-D3(BJ)": 35.3, "PBE0-D3(BJ)": 52.0, "r²SCAN-D4": 75.0, "range": "39.7 kJ/mol, 74% of their mean size", "signs": "agree"}, "of_which_zero_point_kJ_mol": 4.4, "entropy_at_298_K_J_mol_K": -229.6, "parting": ["Hf–I 2.89 Å, order 0.65", "Si–Cl 2.27 Å, order 0.74"], "forming": ["Hf–Cl 2.63 Å, order 0.49", "Si–I 2.68 Å, order 0.70"], "other_bonds_between_the_two": ["Hf–O 2.28 Å, order 0.33"], "charge_on_the_first_reactants_atoms_e": -0.04, "structure_Å": "Hf 0.00 0.00 0.00; I 1.55 1.27 -1.77; I -0.69 -2.18 -1.39; I 1.82 -0.91 1.71; I -2.18 -0.35 1.87; Si -5.34 2.62 0.32; H -6.55 1.80 0.51; H -5.30 3.70 1.34; H -5.33 3.20 -1.04; O -4.05 1.59 0.52; Si -2.45 1.90 0.43; Cl -0.38 2.26 1.29; O -1.79 1.10 -0.89; Si -2.55 0.85 -2.39; H -3.26 2.12 -2.67; H -3.51 -0.26 -2.25; H -1.49 0.58 -3.37; O -2.56 3.49 0.09; Si -1.59 4.68 -0.53; H -2.48 5.64 -1.21; H -0.85 5.35 0.56; H -0.64 4.08 -1.51"}], "lowest_complexes_found": [{"what": "the reactants' complex", "enthalpy_over_the_free_reactants_at_298_K_kJ_mol": {"ωB97M-V": -44.5, "PW6B95-D3(BJ)": -54.6, "PBE0-D3(BJ)": -37.4, "r²SCAN-D4": -15.6, "range": "39.0 kJ/mol, 103% of their mean size", "signs": "agree"}, "entropy_at_298_K_J_mol_K": -214.7, "parting": ["Hf–I 2.74 Å, order 1.09", "Si–Cl 2.06 Å, order 1.04"], "forming": ["Hf–Cl 2.83 Å, order 0.30", "Si–I 3.83 Å, order 0.00"], "other_bonds_between_the_two": ["Hf–O 2.31 Å, order 0.28"], "charge_on_the_first_reactants_atoms_e": -0.22}, {"what": "the products' complex", "enthalpy_over_the_free_reactants_at_298_K_kJ_mol": {"ωB97M-V": -36.1, "PW6B95-D3(BJ)": -46.7, "PBE0-D3(BJ)": -30.3, "r²SCAN-D4": -6.3, "range": "40.4 kJ/mol, 135% of their mean size", "signs": "agree"}, "entropy_at_298_K_J_mol_K": -204.3, "parting": ["Hf–I 3.06 Å, order 0.38", "Si–Cl 3.63 Å, order 0.02"], "forming": ["Hf–Cl 2.39 Å, order 1.05", "Si–I 2.42 Å, order 1.03"], "other_bonds_between_the_two": ["Hf–O 2.32 Å, order 0.27"], "charge_on_the_first_reactants_atoms_e": 0.06}]}], "rates": {"°C": [100, 200, 300, 400], "log10_rate_constant_cm3_per_molecule_and_s": {"ωB97M-V": [-25.6, -23.7, -22.5, -21.5], "PW6B95-D3(BJ)": [-23.2, -21.9, -20.9, -20.2], "PBE0-D3(BJ)": [-25.6, -23.7, -22.5, -21.5], "r²SCAN-D4": [-28.8, -26.3, -24.6, -23.3], "range": [5.6, 4.4, 3.7, 3.1]}, "ωB97M-V_log10_chance_per_collision": [-15.8, -14.0, -12.8, -11.9], "ωB97M-V_limited_at_300_°C_by": "a saddle", "ωB97M-V_tunnelling_factor_at_the_highest_saddle": [1.0, 1.0, 1.0, 1.0]}, "doubts": ["Some of these results are doubtful; see the notes after them."], "notes_on_the_results": {"doubts": ["The highest saddle is also held by another of the model's groups (Hf–O 2.28 Å, order 0.33). Unless that is a neighbouring group of the site itself, a surface may not offer it, so the saddle may lie too low."]}, "run_times": ["search over shapes, conformers and spins, with the learned potential OrbMol-v2, 4 runs (5 to 17 atoms): 14 to 74 s each on 4 vCPUs (AMD EPYC, Intel Xeon).", "ωB97X-D3(BJ) relaxations and vibrations, and single points in four functionals, in PySCF, 2 runs (5 atoms): 308 to 312 s each on 8 vCPUs (AMD EPYC).", "ωB97X-D3(BJ) relaxations and vibrations, and single points in four functionals, in PySCF, 2 runs (17 atoms): 846 to 1,228 s each on 16 vCPUs (AMD EPYC).", "search for a reaction's path, with the learned potential OrbMol-v2, 2 runs (22 atoms): 619 to 885 s each on 16 vCPUs (AMD EPYC, Intel Xeon).", "ωB97X-D3(BJ) saddle search and vibrations, and single points in four functionals, in PySCF (22 atoms): 15,706 s on 32 vCPUs (AMD EPYC).", "ωB97X-D3(BJ) relaxation of a complex, its vibrations, and single points in four functionals, in PySCF, 2 runs (22 atoms): 7,193 to 11,465 s each on 32 vCPUs (AMD EPYC).", "CCSD(T) in a triple-zeta basis, and MP2 in that and a quadruple-zeta one, in PySCF, 2 runs (5 atoms): 960 to 1,367 s each on 16 vCPUs (AMD EPYC).", "CCSD(T) in a triple-zeta basis, and MP2 in that and a quadruple-zeta one, in PySCF, 2 runs (17 atoms): 2,468 to 3,298 s each on 32 vCPUs (AMD EPYC)."]}